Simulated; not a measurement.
{"film": "amorphous In–Ga oxide (In:Ga = 1:5)", "defect": "an added O₂ molecule", "series": "O₂ molecules in amorphous In–Ga oxide (In:Ga = 1:5), from site to site", "method": "Plane-wave PAW DFT in our DFT code, at the one k-point (¼, ¼, ¼) and at the film's own fixed lattice. r²SCAN found the structures, with the middle of a smooth cutoff at 330 eV in the searches and then at 540 eV. HSE06, DD-PBE0 and HISS are single points at those structures, at 510 eV. DD-PBE0 has 1/ε∞ = 0.298 of exact exchange, by the film's calculated ε∞, and HISS is a double range-separated hybrid. An even number of electrons was relaxed without spin, and then tested for a lower magnetic state in r²SCAN, but not in the hybrids. \"HSE06, relaxed\" is no single point, but has each structure converged again in HSE06. At each charge DFT relaxed starting structures about the site. Where a first round of those gave a form of the wanted sort, with an even number of electrons, a learned potential proposed more. The lowest form of that sort was taken, which needn't be the lowest in the cell. Where hops were searched, it then settled, step by step, into any lower minimum that it reaches with its charge kept, either over less than 0.2 eV or, if that minimum is no hop away, by a way no higher than its lowest hop. The film wasn't annealed about it. The two added O stay bonded: as a molecule at 0, a superoxide at −1 and a peroxide at −2. Unlike other even forms, the molecule was relaxed with spin, as a triplet, and has to keep at least 1.4 of its spin of 2 on its own atoms. Two separate added O may lie lower, and so may the charge −4, as two oxide ions. The first starts lay within about 3.5 Å of the chosen O, and were followed wherever they relaxed to. No dispersion correction was added, which would lower a molecule's energy in the film. Its turning and rattling are treated as harmonic vibrations, which is crude in a wide void. A hop moves the defect by over 1.5 Å, or changes which anions are bonded to each other. It keeps its charge all the way, and in r²SCAN has a barrier back of at least 0.15 eV. Ways on which the charge leaves for a band weren't aimed at, and don't count. A hop may only cross the void that it's in, and leaving that can take several times as much, so the lowest doesn't show how mobile it is. It starts beside its cell's widest void, so the barriers to leaving that are probably higher than those between narrower places. Only the triplet's moves to other voids were aimed at, and at most sites only to those in which the molecule has at least 1.6 of its spin. That shuts out narrow voids, and any where it shares its spin with the film's O. A way counts if it keeps 1.4 at every minimum, though it may have less at a saddle. Splitting, or bonding to the film's O as a singlet, may be easier. A hop's barrier is r²SCAN's highest saddle over the start, with no zero-point energy or correction for images. Where it has several, those within 0.1 eV of that one were tested too, and some lower ones, as where its prefactor is large. Its rate adds the waiting time over any of them that lengthens the wait by a quarter or more in some method. An untested one may still be the slowest. A rate is along that one way, and counts no time in any minimum but the start. A hop's end may fall further. A single hop may be undone, so these aren't the activation energies of diffusion. Climbing-image nudged elastic bands (NEBs) ran towards the likeliest neighbouring minima. A saddle was sought at each hump, and any that converged was relaxed down both sides, until saddles, or NEBs with no hump, joined the two ends, or a few rounds had run. The lowest hops found are given, with each sort of end in turn. Rates are from harmonic transition-state theory with quantum modes and no thermal expansion, times Skodje and Truhlar's tunnelling factor for a parabolic barrier. A prefactor is one saddle's rate divided by exp(−barrier/kT), so it includes the zero-point energy, which the barrier leaves out. Every method's rate has r²SCAN's prefactor, in which any other mode within 15 cm⁻¹ of zero counts as 15. The modes are the whole cell's, at the lower cutoff. Structures and charges are r²SCAN's. A way that was still unjoined after a few rounds of NEBs was dropped, unless those put it under every joined hop, in which case more were run. In, Ga and Zn count as bonded to O, F or N within 2.65, 2.35 and 2.5 Å, and to Cl within 0.35 more. Two anions are bonded within 2.1 Å, or 2.3 with Cl. A metal's count of O leaves out an added O₂. Its bond to O is broken or made if it passes that length by 0.15 Å on both sides.", "film's_making": "The film is modelled by 8 cubic, periodic and stoichiometric cells of 180 atoms, with no surface and no hydrogen of their own. A learned potential cooled each from a melt, at 10 K/ps from 1,900 to 700 K, at no pressure. r²SCAN relaxed the cells to zero pressure, though a cube keeps a shear stress of about 1 GPa, and aged them: it put a vacancy (neutral, and +2) or a proton at each O, or a hydride beside each metal atom, relaxed, undid that and relaxed again, and kept any form that was over 0.04 eV lower with no O–O or metal–metal bond. A wider search can still find lower ones. A sputtered or ALD film isn't made so, and its structure may differ.", "known_errors": "At 14 sites of seven such defects in two compositions, r²SCAN's search was repeated with about twice the starts and paths. Two, of F and Cl in an O's place, found lower starts and hadn't ended. Of the others' 14 lowest barriers, eight stayed within 0.05 eV, and six fell, by 3 to 23%, so a lower hop is often missed. Converged again in cells four times as large, in r²SCAN at the lower cutoff, 13 barriers moved by 0.06 eV (root mean square; 4% of their mean), and one of them by about 20%. Another, which moves 26 atoms, didn't converge there. At the same structures, 94 r²SCAN barriers, none of them O₂'s, differed in VASP by 0.05 eV (root mean square; 4% of their mean), and the oxide ion's by 9%. Against the RPA at the same structures, 131 barriers of F, Cl, N₂ and the oxide ion differed by 8% in r²SCAN, 4% in HSE06, 5% in DD-PBE0 and 14% in HISS (root mean squares, over their mean of 1.3 eV). These defects' prefactors weren't tested, and nor was the harmonic approximation.", "lab_check": "We know of no measured barrier or rate that is surely this defect's, so these values are unchecked.", "cell": {"atoms": "In12 Ga60 O108", "side_Å": 13.06, "film's_density_g/cm³": 5.5}, "site": "cell 4, site 177, an O that was chosen beside its cell's widest void", "charges": [{"charge": "0", "start": {"it_is": "a triplet O₂ molecule", "bonds": ["O–O at 1.214 Å"], "its_anions": [{"atom": "O", "its_metals_(and_how_many_O_each_has)": "none", "Bader_charge_e": -0.02, "spin": 0.96}, {"atom": "O", "its_metals_(and_how_many_O_each_has)": "none", "Bader_charge_e": -0.08, "spin": 0.89}]}, "other_charges'_lowest_forms,_with_electrons_at_the_conduction_edge": {"−1": {"away_Å": 0.6, "over_this_start,_with_that_move_but_no_barrier_eV": {"r²SCAN": -0.95, "HSE06": -1.19, "DD-PBE0": -1.69, "HISS": -1.66, "HSE06, relaxed": -1.22}}, "−2": {"away_Å": 1.0, "over_this_start,_with_that_move_but_no_barrier_eV": {"r²SCAN": -1.46, "HSE06": -1.86, "DD-PBE0": -2.82, "HISS": -2.65, "HSE06, relaxed": -1.91}}}, "search": "12 relaxations at neighbouring places, 12 NEBs and 3 saddles, some of which may be the same", "hops": "None with a converged saddle, and its charge and spin kept all the way, was found within about 3.5 eV, which doesn't show that there is none.", "notes": ["In r²SCAN, HSE06, DD-PBE0, HISS and relaxed HSE06, another charge's lowest form lies under this one, so it may sooner change its charge in a film that has free electrons. Doing so in place may take more."]}], "note_on_the_runs": "A run of rough relaxations has up to four, with the time of all and the steps of the longest.", "run_times": ["rough r²SCAN relaxations of a search, in our DFT code, 3 runs (182 atoms): 930 to 3,084 s each on 8 vCPUs (AMD EPYC, AMD EPYC 9755, Intel Xeon).", "rough r²SCAN bands, with their saddles and descents, in our DFT code, 12 runs (182 atoms): 302 to 8,064 s each on 8 vCPUs (AMD EPYC, AMD EPYC 9755, Intel Xeon, Intel Xeon 6975P-C)."]}